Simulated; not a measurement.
{"material": "amorphous Si₇₄Sc₂₆ oxynitride with 27% N", "family": "silicate, aluminate and oxynitride glasses", "design": {"Al": 0, "Mg": 0, "Sr": 0, "La": 0, "Y": 0, "Sc": 26, "Ta": 0, "Ti": 0, "nitrogen": 27}, "nominal_atomic_percent": {"Si": 27.95, "Sc": 9.82, "O": 45.43, "N": 16.8}, "method": "One small cell of this glass, which a learned potential quenched from the melt. r²SCAN in the DFT code relaxed the atoms without spin, in a cell whose volume the potential had set, and HSE06 was run on the result. A gap lies between a cell's highest filled and lowest empty levels at Γ, so tail and defect states count. The formation energy is from the elements' crystals and O₂ and N₂ molecules, with no correction. The quench is many orders of magnitude faster than any real melt's, and the glass has no hydrogen or pores, so a deposited film may be denser or lighter. This composition may crystallise, unmix or lose nitrogen when it is really melted.", "check_against_measurements": "None of these values has been checked against measurements.", "atoms_in_the_cell": {"N": 14, "O": 37, "Sc": 8, "Si": 23}, "shows_crystalline_order": false, "formation_energy_ev_per_atom": -2.491, "r2scan_gap_ev": 2.718, "hse06_gap_ev": 3.87, "relaxation": {"converged": true, "steps": 10, "energy_change_ev": -0.176, "largest_force_left_ev_per_angstrom": 0.043}, "structure_from_the_learned_potential": {"cubic_cell_side_angstrom": 10.209, "positions_angstrom": {"N": [[1.168, 2.554, 1.104], [3.955, 8.027, 0.655], [8.606, 4.972, 7.911], [3.734, 2.28, 10.187], [9.279, 0.342, 3.83], [0.348, 7.966, 5.309], [3.048, 7.235, 5.798], [8.777, 5.312, 4.765], [6.211, 7.998, 8.701], [5.389, 8.098, 4.594], [5.937, 3.14, 1.04], [3.417, 3.527, 2.658], [8.64, 3.761, 0.288], [1.128, 6.383, 7.506]], "O": [[6.567, 5.406, 9.51], [5.897, 4.449, 4.253], [1.793, 0.247, 9.794], [9.602, 9.289, 8.75], [0.429, 4.069, 6.365], [9.936, 1.796, 9.071], [3.013, 1.497, 7.627], [7.051, 9.262, 2.839], [7.942, 3.913, 2.806], [8.835, 6.627, 0.005], [4.098, 6.483, 8.745], [5.497, 2.647, 8.164], [3.01, 0.352, 1.776], [7.006, 6.489, 2.96], [2.016, 9.063, 7.436], [3.171, 4.046, 8.211], [1.799, 6.709, 10.088], [1.343, 8.519, 1.525], [7.798, 1.479, 1.688], [3.935, 5.104, 0.644], [9.484, 0.715, 6.68], [9.679, 7.326, 3.082], [7.619, 0.59, 8.779], [4.318, 9.882, 6.271], [0.668, 3.37, 3.839], [7.893, 7.838, 4.979], [0.624, 4.261, 9.119], [9.033, 9.44, 1.281], [6.093, 9.767, 0.391], [7.128, 0.477, 5.614], [3.935, 6.088, 3.472], [5.741, 5.607, 7.043], [2.961, 8.519, 3.379], [4.215, 9.852, 8.846], [1.135, 5.102, 2.039], [8.623, 2.707, 5.285], [3.572, 4.201, 5.357]], "Sc": [[6.93, 4.025, 7.021], [1.203, 8.676, 9.36], [3.226, 5.429, 6.869], [0.258, 6.612, 1.318], [7.952, 8.805, 9.908], [6.031, 1.489, 9.899], [6.095, 9.146, 6.252], [0.532, 9.049, 3.485]], "Si": [[2.368, 1.354, 0.596], [8.282, 0.084, 2.447], [5.741, 6.382, 8.475], [9.799, 3.858, 4.984], [9.306, 7.009, 4.676], [7.335, 5.071, 3.724], [10.209, 3.075, 10.054], [4.197, 4.527, 3.932], [3.857, 7.474, 4.369], [8.225, 5.214, 9.564], [3.324, 10.128, 7.476], [2.939, 8.919, 1.782], [6.778, 7.937, 3.729], [1.605, 3.628, 2.471], [5.083, 8.819, 9.76], [3.835, 2.651, 8.455], [1.544, 7.615, 6.435], [7.549, 3.107, 1.481], [9.174, 0.619, 8.271], [0.14, 5.01, 7.709], [3.372, 6.466, 0.03], [4.303, 3.563, 1.114], [8.623, 1.003, 5.29]]}}, "structure_relaxed_by_dft": {"cubic_cell_side_angstrom": 10.209, "positions_angstrom": {"N": [[1.163, 2.532, 1.098], [3.92, 8.032, 0.67], [8.639, 4.973, 7.905], [3.72, 2.275, 10.192], [9.336, 0.315, 3.831], [0.331, 7.966, 5.37], [3.03, 7.216, 5.775], [8.783, 5.325, 4.738], [6.199, 7.946, 8.814], [5.377, 8.132, 4.541], [5.932, 3.098, 1.048], [3.402, 3.546, 2.643], [8.625, 3.704, 0.243], [1.138, 6.394, 7.543]], "O": [[6.567, 5.262, 9.35], [5.888, 4.453, 4.163], [1.798, 0.232, 9.774], [9.602, 9.259, 8.73], [0.469, 4.13, 6.32], [9.946, 1.755, 9.064], [2.998, 1.497, 7.647], [7.108, 9.265, 2.857], [7.982, 3.976, 2.742], [8.801, 6.581, 0.047], [4.057, 6.487, 8.755], [5.482, 2.636, 8.178], [3.01, 0.346, 1.775], [7.013, 6.506, 2.948], [2.05, 9.04, 7.487], [3.194, 4.06, 8.213], [1.772, 6.696, 10.144], [1.316, 8.546, 1.522], [7.848, 1.495, 1.749], [3.979, 5.105, 0.649], [9.478, 0.699, 6.672], [9.675, 7.382, 3.121], [7.628, 0.565, 8.776], [4.288, 9.901, 6.293], [0.698, 3.37, 3.83], [7.869, 7.845, 5.001], [0.619, 4.212, 9.087], [9.018, 9.466, 1.229], [6.091, 9.764, 0.436], [7.145, 0.555, 5.546], [3.943, 6.107, 3.459], [5.678, 5.659, 7.021], [2.913, 8.526, 3.386], [4.281, 9.883, 8.875], [1.088, 5.087, 2.031], [8.696, 2.697, 5.235], [3.571, 4.224, 5.327]], "Sc": [[6.865, 4.102, 7.236], [1.194, 8.65, 9.369], [3.223, 5.416, 6.833], [0.242, 6.63, 1.376], [7.939, 8.834, 9.905], [5.994, 1.455, 9.886], [6.074, 9.249, 6.131], [0.59, 9.03, 3.577]], "Si": [[2.362, 1.33, 0.592], [8.334, 0.076, 2.453], [5.691, 6.384, 8.486], [9.824, 3.875, 4.959], [9.288, 7.034, 4.709], [7.338, 5.084, 3.697], [0.002, 3.036, 10.03], [4.194, 4.548, 3.908], [3.845, 7.489, 4.358], [8.242, 5.189, 9.557], [3.338, 10.13, 7.529], [2.902, 8.919, 1.786], [6.792, 7.942, 3.721], [1.602, 3.625, 2.458], [5.079, 8.811, 9.812], [3.815, 2.656, 8.456], [1.561, 7.612, 6.464], [7.552, 3.088, 1.48], [9.182, 0.591, 8.258], [0.17, 5.009, 7.694], [3.353, 6.455, 0.046], [4.302, 3.548, 1.116], [8.665, 1.013, 5.263]]}}, "run_times": ["a learned potential's quench at 7 K/ps in LAMMPS, 4 melts to a run, 4 runs (400 to 402 atoms): 4,187 to 5,586 s each on 4 vCPUs (AMD EPYC).", "a learned potential's quench of 6 small cells in LAMMPS (82 atoms): 287 s on 4 vCPUs (AMD EPYC).", "r²SCAN relaxation, 6 runs (77 to 82 atoms): 43 to 112 s each on 16 vCPUs (Intel Xeon).", "r²SCAN single point, 6 runs (77 to 82 atoms): 7 to 16 s each on 16 vCPUs (Intel Xeon).", "HSE06 single point, 6 runs (77 to 82 atoms): 21 to 35 s each on 16 vCPUs (Intel Xeon)."]}